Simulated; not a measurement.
{"formula": "CaI2·4H2O", "space_group": "P2_1/c", "property": "orbital make-up of the electronic states", "method": {"name": "r²SCAN+rVV10, with Löwdin's projections of the states", "program": "our DFT code", "known_error": "In our tests on 61 crystals, our DFT code and VASP agreed within 0.05 eV on a centre and 1 point on a share nine times in ten, but another choice of orbitals often changes a share by 10 to 60% of itself, and typically moves a centre by 0.1 eV, or by 0.3 for an early metal's d and 0.7 for a metal's p."}, "notes": ["Our DFT code projects the states on free atoms' orbitals, made orthogonal by Löwdin's method, and our own script averages over energy, so counts and shares are approximate.", "A shell's centre is the mean energy of the middle 80% of its filled states, over all its element's atoms, and its marks are the means around their 10% and 90% points. Its count includes its share of the bonds, so a formally empty shell has one too.", "What a shell has below the lowest energy that is counted, as in the 2s bands of N, O and F, is left out, so its count can be short.", "Energies are from the valence-band top, and states are counted down to −12 eV. A shell may have gaps between its marks, so its centre is a mean and needn't be a level. Weight in a distant band can pull a mark far out, and the centre too.", "The shares of the highest filled and the lowest empty state are means over any states that are degenerate with them. Those within 0.3 eV can differ, since a flatter band nearby can outweigh that state.", "The empty d shell of Ca is projected on for the shares, and not for the counts.", "The d shell of Ca is wide enough to take in part of the neighbours' states, so its weight in the filled states can be too high.", "These states are calculated without spin–orbit coupling, which would split I 5p.", "The remaining notes are on the crystal's structure and ground state.", "Another structure of this formula may hold other molecules, as an isomer does, and then isn't a form of the same compound.", "In a crystal of molecules, the gap in r²SCAN+rVV10 was typically 35 to 45% narrower than by G₀W₀ in our tests.", "With spin–orbit coupling a gap in r²SCAN+rVV10 is usually too narrow, so it needn't be nearer the real one than the gap without."], "caution": "Some of these results are doubtful; see the notes after them.", "values": {"filled_shells": {"O 2p": {"electrons_per_atom": 5.1, "centre_eV": -4.79, "lower_mark_eV": -8.1, "upper_mark_eV": -2.3}, "H 1s": {"electrons_per_atom": 0.4, "centre_eV": -7.55, "lower_mark_eV": -8.7, "upper_mark_eV": -3.6}, "I 5p": {"electrons_per_atom": 5.6, "centre_eV": -0.67, "lower_mark_eV": -1.3, "upper_mark_eV": -0.2}}, "shares_within_0.3_eV_of_the_valence_band_top_percent": {"I 5p": 94, "O 2p": 3, "Ca 3d": 1, "H 1s": 1, "the rest": 1}, "shares_within_0.3_eV_of_the_conduction_band_bottom_percent": {"H 1s": 35, "O 2p": 2, "I 5p": 2, "the rest": 61}, "shares_of_the_highest_filled_state_percent": {"I 5p": 95, "O 2p": 3, "H 1s": 1}, "shares_of_the_lowest_empty_state_percent": {"H 1s": 34, "O 2p": 1, "the rest": 64}}, "structure": {"cell": {"a": 6.759, "b": 7.669, "c": 9.221, "beta": 109.72}, "sites": [["Ca", "2a", 0, 0, 0], ["O", "4e", -0.0035, -0.0012, 0.7461], ["O", "4e", 0.2383, 0.2298, 0.0585], ["H", "4e", 0.1033, 0.5575, 0.8421], ["H", "4e", 0.0992, 0.5548, 0.207], ["H", "4e", 0.3252, 0.2566, -0.004], ["H", "4e", 0.3357, 0.2429, 0.1635], ["I", "4e", 0.3492, 0.7149, 0.0889]], "relaxed_in": "r²SCAN+rVV10", "starting_structure": "a guess, made by putting other elements into another crystal's structure, and relaxing or resizing it with learned potentials"}, "ground_state": {"method": "r²SCAN+rVV10", "program": "our DFT code", "energy_above_hull_meV_per_atom": 7, "magnetic_order": "none"}, "notes_on_the_results": {"notes": ["The rest of the states lies in shells that aren't named, such as most elements' outer s, or in no orbital, as between the atoms. At the conduction-band bottom it is so large that the named shells are a poor description. Most metals' empty p shells aren't projected on, so their neighbours' counts and shares take in part of that weight.", "The remaining notes are on the crystal's structure and ground state.", "The crystal's relaxation moved far from the starting structure.", "Another structure of this formula, one built by analogy with a form of CaO₄H₈Cl₂, in space group P-1, lies 7 meV per atom below the crystal."]}, "run_times": {"this_property": ["Our DFT code, r²SCAN+rVV10 single point with density of states, 2 runs (30 atoms, 48 k-points, 504-point k-mesh for the density of states): 68 s each on 16 vCPUs (Intel Xeon).", "Of these, the runs added for the analysis of the shells (methods run: r²SCAN+rVV10) used 18 vCPU-minutes.", "Of these, the runs added for the analysis of the band edges (methods run: r²SCAN+rVV10) used 18 vCPU-minutes.", "A calculation may also rest on runs that weren't added for it."]}}